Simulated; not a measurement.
{"material": "R-3m As(0001) on I4₁/amd HfSiO₄(101)", "family": "metals on semiconductors and insulators", "design": {"substrate": "HfSiO4", "film": "As", "fit": 1}, "method": "One abrupt interface between two stoichiometric slabs in vacuum, at 0 K, with the film strained to the substrate. Indices are on the axes of each space group's standard setting. Each crystal was relaxed beforehand in r²SCAN+rVV10 in VASP. The learned potential PET-MAD ranked its faces and endings, and with D3 chose the arrangement, and but for magnetic metals and some other magnets set the film's thinning and inner displacements and each slab's far face, which DFT holds as they are. r²SCAN+rVV10 in our DFT code (PAW, 480 eV, dipole correction) relaxed up to 6 Å on each side of the interface, and the same atoms of each slab alone, for up to three pairs of endings. The values are those of the pair with the highest work of separation less the cost of its two cuts, which is the potential's less what the bare slabs gain in DFT. Band edges are those of the unstrained bulk crystals in HSE06, plus any spin–orbit shift from r²SCAN in VASP, lined up by the atoms' potentials in each slab's middle, and followed to the interface along any field there.", "check_against_measurements": {"summary": "The barriers were compared with published measurements on 249 pairs, whatever face was measured and with a pair's two barriers related by its measured gap, and were 0.45 eV off for electrons and 0.53 for holes (root mean square), with the largest misses on wide gaps. Their differences between two substrates under one metal beat predicting none, though for electrons only narrowly without the gaps of over 5 eV, but those between two metals on one substrate didn't: they were 0.44 eV off against 0.38, though 70% of those measured at 0.2 eV or more had the right sign. The works were compared with those of 62 pairs, mostly from liquid drops on ceramics or glass and then raised by 28% (the median by which the solid metals' calculated surface energies exceed their liquids' measured surface tensions), and were 0.76 J/m² too high on average, most of all on nitrides, SiC and diamond, and their differences were worse than predicting none (1.04 against 0.54 J/m²). The dipole is unchecked. Where two metals' barriers were calculated to differ by 0.65 eV or more, the measured difference was typically a third of that, so a ranking of metals is the calculation's, and may not hold in real contacts. The 25 electron barriers that were calculated at 0.6 eV or less, with 1.5 eV or more for holes, were 0.5 eV too low on average. About a fifth of the library was added after this comparison: most of its magnets, ordered alloys and semimetals, every crystal of over 24 atoms, and those with Pr, Nd or a noble gas. Eleven electron barriers with those metals, seven of them Cr's, were then 0.77 eV off, or 0.43 without Cr on BN, which was 2.2 eV too low. Three more were stopped unfinished.", "properties": {"electron barrier": {"bar": "missed, with an error in a change of substrate of 0.63 eV, against a bar of 0.40 and 1.31 for predicting no change", "least_change_taken_as_resolved": "0.65 eV"}, "hole barrier": {"bar": "missed, with an error in a change of substrate of 0.80 eV, against a bar of 0.40 and 1.71 for predicting no change", "least_change_taken_as_resolved": "0.8 eV"}}, "failed": {"a barrier's change between two metals on one substrate": "an error of 0.44 eV, against a bar of 0.40 and 0.38 for predicting no change", "work of separation": "an error in a change of 1.04 J/m², against a bar of 0.45 and 0.54 for predicting no change"}}, "known_limit": "Against measurements of liquid metals on crystals with a gap, this method's works of separation did worse than predicting no change. They are those of ideal, clean faces, and can be many times the measured ones, above all on diamond, SiC and nitrides.", "warnings": ["Nothing tests how far the two crystals would react in time, or whether this interface could be grown. Other faces, endings or oxygen contents can give very different values."], "caution": "Some of these results are doubtful; see the notes after them.", "substrate": {"formula": "HfSiO4", "space_group": "I4_1/amd", "lattice_lengths_A": [6.557, 6.557, 5.963], "face": "(101)", "cells_in_the_ending": 1, "outer_planes_before_relaxing": "Hf, O₃ at 0.4 Å, SiO at 1.1 Å, SiO at 2.2 Å", "on_the_relaxed_bare_face": "each element's outermost atom lies at a depth of 0.0 Å for O, 0.2 Å for Hf and 0.8 Å for Si", "hse06_gap_eV": 7.29, "r2scan_rvv10_gap_without_spin_orbit_coupling_eV": 6.06, "spin_orbit_coupling_included": true, "bare_ionisation_energy_eV": 7.26, "bare_electron_affinity_eV": -0.03}, "film": {"formula": "As", "space_group": "R-3m", "lattice_lengths_A": [3.765, 3.765, 10.711], "face": "(0001)", "cells_in_the_ending": 1, "outer_planes_before_relaxing": "As, As at 1.3 Å", "note": "The lattice lengths are the unstrained crystal's, and the bare levels the strained film's.", "bare_work_function_eV": 4.52}, "fit": "7 cells of As(0001) on 3 of HfSiO₄(101), with [10-10] along [010], in 87.2 Å² and 236 atoms; the film is strained by +0.9% and +0.5% in the plane and −1.4% along its normal", "values": {"electron_barrier_eV": 4.63, "hole_barrier_eV": 2.66, "work_of_separation_J_per_m2": 0.57, "shortest_distance_across_A": 2.91, "interface_dipole_eV": -0.09}, "standard_errors": {}, "definitions": {"electron_barrier_eV": "The substrate's conduction edge less the Fermi level.", "hole_barrier_eV": "The Fermi level less the substrate's valence edge.", "work_of_separation_J_per_m2": "The energy to part the interface into two relaxed slabs, with the film still strained.", "shortest_distance_across_A": "The shortest distance between an atom of the substrate and one of the film.", "interface_dipole_eV": "How far joining raises the film's levels against the substrate's, from where a common vacuum level puts them."}, "search": ["the learned potential PET-MAD, with D3's dispersion, relaxed 32 placings, and has a work of separation of 0.58 J/m² for this one", "HfSiO₄ ends, before relaxing and in one cell of its face, in Hf, O₃ at 0.4 Å, SiO at 1.1 Å, SiO at 2.2 Å", "As ends, before relaxing and in one cell of its face, in As, As at 1.3 Å"], "other_endings": [], "bonding": "shortest distance across 2.91 Å (As–Hf, the film's atom first); contacts within 1.17 times their covalent radii and 0.7 Å of both atoms' shortest: As–Hf 3.4 per nm² at 2.91–3.01 Å", "structure": {"cell_A": [[-3.9, 5.271, 0.0], [-8.737, -10.542, 0.0], [0.0, 0.0, 50.4]], "symbols": "Hf O O O O Si Si O O O O Hf Hf O O O O Si Si O O O O Hf Hf O O O O Si Si O O O O Hf Hf O O O O Si Si O O O O Hf Hf O O O O Si Si O O O O Hf Hf O O O O Si Si O O O O Hf Hf O O O O Si Si O O O O Hf Hf O O O O Si Si O O O O Hf Hf O O O O Si Si O O O O Hf Hf O O O O Si Si O O O O Hf Hf O O O O Si Si O O O O Hf Hf O O O O Si Si O O O O Hf Hf O O O O Si Si O O O O Hf Hf O O O O Si Si O O O O Hf Hf O O O O Si Si O O O O Hf As As As As As As As As As As As As As As As As As As As As As As As As As As As As As As As As As As As As As As As As As As As As As As As As As As As As As As As As", "substrate_atoms": 180, "positions_from_the_learned_potential_A": [[-2.62, -1.94, 7.83], [-3.99, -0.5, 7.66], [-5.54, 1.6, 7.66], [-4.25, -3.15, 8.12], [-1.06, -0.79, 8.48], [-6.85, -5.07, 8.4], [-4.17, -3.08, 9.7], [-2.84, -2.1, 9.84], [-6.72, -4.97, 10.08], [-5.44, -2.5, 10.51], [-3.99, -4.47, 10.51], [-1.31, -0.97, 10.79], [-5.74, -4.24, 11.87], [-5.55, 2.54, 12.22], [-3.1, -0.78, 12.22], [-0.35, -0.26, 12.48], [-4.27, -3.16, 12.97], [-2.96, -2.19, 12.99], [-0.21, -0.15, 14.09], [-6.03, -4.46, 14.11], [-2.82, -2.09, 14.6], [-7.02, 0.39, 14.89], [-5.58, -1.56, 14.89], [-4.58, -3.38, 15.2], [-1.82, -1.35, 16.3], [-4.88, -5.12, 16.6], [-6.33, -3.17, 16.6], [-3.57, -2.64, 16.89], [-0.37, -0.27, 17.38], [-6.19, -4.58, 17.4], [-3.43, -2.54, 18.5], [-2.13, -1.57, 18.52], [-6.05, -4.47, 19.01], [-4.74, -1.99, 19.3], [-3.29, -3.94, 19.3], [-0.68, -0.5, 19.61], [-5.04, -3.73, 20.71], [-4.88, 3.03, 21.02], [-2.43, -0.29, 21.02], [-6.8, -5.03, 21.3], [-3.59, -2.66, 21.79], [-2.29, -1.69, 21.81], [-6.66, -4.92, 22.92], [-5.35, -3.96, 22.93], [-2.16, -1.6, 23.43], [-6.36, 0.89, 23.69], [-4.91, -1.07, 23.69], [-3.89, -2.88, 24.04], [-1.18, -0.87, 25.12], [-4.19, -4.62, 25.41], [-5.64, -2.66, 25.42], [-2.9, -2.14, 25.82], [-6.8, -5.03, 26.07], [-5.47, -4.05, 26.22], [-2.76, -2.04, 27.48], [-1.42, -1.05, 27.43], [-5.4, -4.01, 27.8], [-4.01, -1.37, 28.25], [-6.38, 1.83, 28.22], [-7.03, -5.21, 28.13], [-9.75, -7.21, 7.83], [-11.12, -5.77, 7.66], [-8.77, -8.94, 7.66], [-2.64, 2.13, 8.12], [-8.19, -6.06, 8.48], [-5.23, 0.2, 8.4], [-2.56, 2.19, 9.7], [-9.96, -7.37, 9.84], [-5.11, 0.3, 10.08], [-3.82, 2.77, 10.51], [-2.38, 0.81, 10.51], [-8.43, -6.24, 10.79], [-4.12, 1.03, 11.87], [-8.78, -8.01, 12.22], [-10.22, -6.05, 12.22], [-7.47, -5.53, 12.48], [-2.65, 2.11, 12.97], [-10.09, -7.46, 12.99], [-7.33, -5.42, 14.09], [-4.41, 0.81, 14.11], [-9.95, -7.36, 14.6], [-1.51, 0.39, 14.89], [-3.97, 3.71, 14.89], [-2.96, 1.89, 15.2], [-8.94, -6.62, 16.3], [-3.27, 0.15, 16.6], [-4.71, 2.1, 16.6], [-1.96, 2.63, 16.89], [-7.49, -5.54, 17.38], [-4.58, 0.69, 17.4], [-10.56, -7.81, 18.5], [-9.25, -6.84, 18.52], [-4.44, 0.8, 19.01], [-3.12, 3.28, 19.3], [-1.68, 1.33, 19.3], [-7.8, -5.77, 19.61], [-3.43, 1.54, 20.71], [-8.11, -7.51, 21.02], [-9.55, -5.56, 21.02], [-5.18, 0.24, 21.3], [-1.98, 2.61, 21.79], [-9.41, -6.96, 21.81], [-5.04, 0.35, 22.92], [-3.74, 1.31, 22.93], [-9.29, -6.87, 23.43], [-0.84, 0.89, 23.69], [-3.3, 4.2, 23.69], [-2.28, 2.39, 24.04], [-8.3, -6.14, 25.1], [-2.57, 0.66, 25.41], [-4.03, 2.61, 25.42], [-10.04, -7.42, 25.8], [-5.18, 0.24, 26.08], [-3.85, 1.22, 26.22], [-9.9, -7.32, 27.46], [-8.57, -6.33, 27.38], [-3.77, 1.28, 27.81], [-11.13, -6.64, 28.24], [-9.61, -8.7, 28.22], [-5.4, 0.08, 28.15], [-8.14, -1.94, 7.83], [-5.61, -5.77, 7.66], [-7.16, -3.67, 7.66], [-9.76, -3.15, 8.12], [-6.58, -0.79, 8.48], [-12.36, -5.07, 8.4], [-9.68, -3.08, 9.7], [-8.35, -2.1, 9.84], [-12.23, -4.97, 10.08], [-7.05, -7.77, 10.51], [-9.5, -4.47, 10.51], [-6.82, -0.97, 10.79], [-11.25, -4.24, 11.87], [-7.16, -2.73, 12.22], [-8.61, -0.78, 12.22], [-5.86, -0.26, 12.48], [-9.78, -3.16, 12.97], [-8.47, -2.19, 12.99], [-5.72, -0.15, 14.09], [-11.54, -4.46, 14.11], [-8.34, -2.09, 14.6], [-8.64, -4.88, 14.89], [-7.19, -6.83, 14.89], [-10.09, -3.38, 15.2], [-7.33, -1.35, 16.3], [-10.4, -5.12, 16.6], [-7.94, -8.44, 16.6], [-9.08, -2.64, 16.89], [-5.88, -0.27, 17.38], [-11.7, -4.58, 17.4], [-8.94, -2.54, 18.5], [-7.64, -1.57, 18.52], [-11.56, -4.47, 19.01], [-6.35, -7.27, 19.3], [-8.8, -3.94, 19.3], [-6.19, -0.5, 19.61], [-10.56, -3.73, 20.71], [-6.5, -2.24, 21.02], [-7.94, -0.29, 21.02], [-12.31, -5.03, 21.3], [-9.1, -2.66, 21.79], [-7.8, -1.69, 21.81], [-12.17, -4.92, 22.92], [-10.86, -3.96, 22.93], [-7.67, -1.6, 23.43], [-7.97, -4.38, 23.68], [-6.53, -6.34, 23.68], [-9.4, -2.87, 24.03], [-6.69, -0.87, 25.12], [-9.7, -4.61, 25.39], [-7.25, -7.93, 25.39], [-8.41, -2.14, 25.81], [-12.3, -5.03, 26.08], [-10.98, -4.04, 26.2], [-8.29, -2.05, 27.47], [-6.95, -1.06, 27.45], [-10.88, -3.98, 27.78], [-5.65, -6.66, 28.21], [-8.0, -3.45, 28.23], [-12.5, -5.17, 28.14], [-2.82, -3.38, 42.74], [-1.94, -1.38, 41.46], [-1.07, 0.62, 39.2], [-2.82, -3.39, 37.93], [-1.94, -1.38, 35.68], [-1.07, 0.62, 34.41], [-2.83, -3.37, 32.15], [-1.9, -1.38, 30.88], [-5.87, -5.64, 42.74], [-4.99, -3.63, 41.46], [-4.12, -1.63, 39.2], [-5.87, -5.65, 37.93], [-5.0, -3.64, 35.68], [-4.12, -1.64, 34.41], [-5.81, -5.64, 32.2], [-4.98, -3.65, 30.86], [-6.29, -1.88, 42.74], [-5.42, 0.13, 41.46], [-4.54, 2.13, 39.2], [-6.3, -1.89, 37.93], [-5.42, 0.12, 35.68], [-4.54, 2.13, 34.41], [-6.29, -1.95, 32.22], [-5.42, 0.09, 31.04], [-8.92, -7.9, 42.74], [-8.05, -5.89, 41.46], [-7.17, -3.89, 39.2], [-8.93, -7.91, 37.93], [-8.05, -5.9, 35.68], [-7.18, -3.9, 34.41], [-8.97, -7.92, 32.02], [-7.95, -5.87, 30.88], [-9.35, -4.14, 42.74], [-8.47, -2.13, 41.46], [-7.6, -0.13, 39.2], [-9.35, -4.15, 37.93], [-8.47, -2.14, 35.68], [-7.6, -0.13, 34.41], [-9.34, -4.13, 32.03], [-8.42, -2.09, 30.85], [-3.24, 0.38, 42.74], [-2.36, 2.39, 41.46], [-10.23, -6.15, 39.2], [-3.24, 0.37, 37.93], [-2.37, 2.38, 35.68], [-10.23, -6.16, 34.41], [-3.18, 0.38, 32.17], [-2.43, 2.35, 30.76], [-3.66, 4.15, 42.74], [-11.52, -4.39, 41.46], [-6.75, -7.66, 39.2], [-3.66, 4.14, 37.93], [-11.53, -4.4, 35.68], [-6.75, -7.66, 34.41], [-3.66, 4.07, 32.2], [-11.61, -4.48, 30.89]], "relaxed_positions_A": [[-2.62, -1.94, 7.83], [-3.99, -0.5, 7.66], [-5.54, 1.6, 7.66], [-4.25, -3.15, 8.12], [-1.06, -0.79, 8.48], [-6.85, -5.07, 8.4], [-4.17, -3.08, 9.7], [-2.84, -2.1, 9.84], [-6.72, -4.97, 10.08], [-5.44, -2.5, 10.51], [-3.99, -4.47, 10.51], [-1.31, -0.97, 10.79], [-5.74, -4.24, 11.87], [-5.55, 2.54, 12.22], [-3.1, -0.78, 12.22], [-0.35, -0.26, 12.48], [-4.27, -3.16, 12.97], [-2.96, -2.19, 12.99], [-0.21, -0.15, 14.09], [-6.03, -4.46, 14.11], [-2.82, -2.09, 14.6], [-7.02, 0.39, 14.89], [-5.58, -1.56, 14.89], [-4.58, -3.38, 15.2], [-1.82, -1.35, 16.3], [-4.88, -5.12, 16.6], [-6.33, -3.17, 16.6], [-3.57, -2.64, 16.89], [-0.37, -0.27, 17.38], [-6.19, -4.58, 17.4], [-3.43, -2.54, 18.5], [-2.13, -1.57, 18.52], [-6.05, -4.47, 19.01], [-4.74, -1.99, 19.3], [-3.29, -3.94, 19.3], [-0.68, -0.5, 19.61], [-5.04, -3.73, 20.71], [-4.88, 3.03, 21.02], [-2.43, -0.29, 21.02], [-6.8, -5.03, 21.3], [-3.59, -2.66, 21.79], [-2.29, -1.69, 21.81], [-6.66, -4.92, 22.92], [-5.35, -3.96, 22.93], [-2.16, -1.6, 23.44], [-6.36, 0.89, 23.69], [-4.91, -1.07, 23.69], [-3.89, -2.88, 24.04], [-1.18, -0.87, 25.11], [-4.19, -4.62, 25.41], [-5.64, -2.66, 25.41], [-2.91, -2.15, 25.83], [-6.8, -5.03, 26.07], [-5.47, -4.05, 26.21], [-2.76, -2.05, 27.49], [-1.43, -1.06, 27.43], [-5.4, -4.0, 27.8], [-4.01, -1.37, 28.26], [-6.38, 1.83, 28.25], [-7.03, -5.2, 28.12], [-9.75, -7.21, 7.83], [-11.12, -5.77, 7.66], [-8.77, -8.94, 7.66], [-2.64, 2.13, 8.12], [-8.19, -6.06, 8.48], [-5.23, 0.2, 8.4], [-2.56, 2.19, 9.7], [-9.96, -7.37, 9.84], [-5.11, 0.3, 10.08], [-3.82, 2.77, 10.51], [-2.38, 0.81, 10.51], [-8.43, -6.24, 10.79], [-4.12, 1.03, 11.87], [-8.78, -8.01, 12.22], [-10.22, -6.05, 12.22], [-7.47, -5.53, 12.48], [-2.65, 2.11, 12.97], [-10.09, -7.46, 12.99], [-7.33, -5.42, 14.09], [-4.41, 0.81, 14.11], [-9.95, -7.36, 14.6], [-1.51, 0.39, 14.89], [-3.97, 3.71, 14.89], [-2.96, 1.89, 15.2], [-8.94, -6.62, 16.3], [-3.27, 0.15, 16.6], [-4.71, 2.1, 16.6], [-1.96, 2.63, 16.89], [-7.49, -5.54, 17.38], [-4.58, 0.69, 17.4], [-10.56, -7.81, 18.5], [-9.25, -6.84, 18.52], [-4.44, 0.8, 19.01], [-3.12, 3.28, 19.3], [-1.68, 1.33, 19.3], [-7.8, -5.77, 19.61], [-3.43, 1.54, 20.71], [-8.11, -7.51, 21.02], [-9.55, -5.56, 21.02], [-5.18, 0.24, 21.3], [-1.98, 2.61, 21.79], [-9.41, -6.96, 21.81], [-5.04, 0.35, 22.92], [-3.74, 1.31, 22.93], [-9.29, -6.87, 23.43], [-0.84, 0.89, 23.69], [-3.3, 4.2, 23.69], [-2.28, 2.39, 24.03], [-8.31, -6.14, 25.1], [-2.58, 0.65, 25.41], [-4.03, 2.61, 25.41], [-10.05, -7.43, 25.82], [-5.18, 0.24, 26.08], [-3.86, 1.22, 26.22], [-9.9, -7.32, 27.47], [-8.56, -6.34, 27.39], [-3.77, 1.28, 27.8], [-11.12, -6.63, 28.26], [-9.6, -8.7, 28.25], [-5.4, 0.08, 28.14], [-8.14, -1.94, 7.83], [-5.61, -5.77, 7.66], [-7.16, -3.67, 7.66], [-9.76, -3.15, 8.12], [-6.58, -0.79, 8.48], [-12.36, -5.07, 8.4], [-9.68, -3.08, 9.7], [-8.35, -2.1, 9.84], [-12.23, -4.97, 10.08], [-7.05, -7.77, 10.51], [-9.5, -4.47, 10.51], [-6.82, -0.97, 10.79], [-11.25, -4.24, 11.87], [-7.16, -2.73, 12.22], [-8.61, -0.78, 12.22], [-5.86, -0.26, 12.48], [-9.78, -3.16, 12.97], [-8.47, -2.19, 12.99], [-5.72, -0.15, 14.09], [-11.54, -4.46, 14.11], [-8.34, -2.09, 14.6], [-8.64, -4.88, 14.89], [-7.19, -6.83, 14.89], [-10.09, -3.38, 15.2], [-7.33, -1.35, 16.3], [-10.4, -5.12, 16.6], [-7.94, -8.44, 16.6], [-9.08, -2.64, 16.89], [-5.88, -0.27, 17.38], [-11.7, -4.58, 17.4], [-8.94, -2.54, 18.5], [-7.64, -1.57, 18.52], [-11.56, -4.47, 19.01], [-6.35, -7.27, 19.3], [-8.8, -3.94, 19.3], [-6.19, -0.5, 19.61], [-10.56, -3.73, 20.71], [-6.5, -2.24, 21.02], [-7.94, -0.29, 21.02], [-12.31, -5.03, 21.3], [-9.1, -2.66, 21.79], [-7.8, -1.69, 21.81], [-12.17, -4.92, 22.92], [-10.86, -3.96, 22.93], [-7.67, -1.6, 23.43], [-7.97, -4.38, 23.69], [-6.52, -6.34, 23.69], [-9.4, -2.88, 24.03], [-6.69, -0.87, 25.11], [-9.71, -4.62, 25.39], [-7.26, -7.93, 25.39], [-8.42, -2.15, 25.82], [-12.31, -5.03, 26.08], [-10.98, -4.04, 26.2], [-8.29, -2.05, 27.47], [-6.95, -1.07, 27.45], [-10.89, -3.97, 27.78], [-5.64, -6.64, 28.23], [-8.0, -3.45, 28.24], [-12.51, -5.17, 28.14], [-2.81, -3.38, 42.76], [-1.94, -1.37, 41.47], [-1.06, 0.63, 39.22], [-2.82, -3.39, 37.95], [-1.94, -1.38, 35.7], [-1.07, 0.63, 34.43], [-2.82, -3.36, 32.15], [-1.89, -1.37, 30.86], [-5.87, -5.64, 42.76], [-4.99, -3.63, 41.47], [-4.12, -1.63, 39.22], [-5.87, -5.65, 37.95], [-4.99, -3.64, 35.7], [-4.13, -1.63, 34.43], [-5.81, -5.65, 32.19], [-4.98, -3.65, 30.83], [-6.29, -1.87, 42.76], [-5.41, 0.14, 41.47], [-4.54, 2.14, 39.22], [-6.29, -1.88, 37.95], [-5.42, 0.13, 35.7], [-4.55, 2.14, 34.43], [-6.29, -1.96, 32.22], [-5.41, 0.08, 31.05], [-8.92, -7.9, 42.76], [-8.04, -5.89, 41.47], [-7.17, -3.89, 39.22], [-8.92, -7.91, 37.95], [-8.05, -5.9, 35.7], [-7.18, -3.89, 34.43], [-8.97, -7.94, 32.08], [-7.98, -5.89, 30.9], [-9.34, -4.13, 42.76], [-8.47, -2.12, 41.47], [-7.59, -0.12, 39.22], [-9.35, -4.14, 37.95], [-8.47, -2.13, 35.7], [-7.6, -0.12, 34.43], [-9.33, -4.13, 32.09], [-8.43, -2.11, 30.83], [-3.24, 0.39, 42.76], [-2.36, 2.4, 41.47], [-10.22, -6.15, 39.22], [-3.24, 0.38, 37.95], [-2.36, 2.39, 35.7], [-10.23, -6.15, 34.43], [-3.17, 0.38, 32.17], [-2.4, 2.35, 30.75], [-3.66, 4.15, 42.76], [-11.52, -4.38, 41.47], [-6.75, -7.65, 39.22], [-3.66, 4.14, 37.95], [-11.52, -4.39, 35.7], [-6.75, -7.65, 34.43], [-3.65, 4.07, 32.2], [-11.58, -4.47, 30.91]], "largest_force_eV_per_A": 0.04}, "notes_on_the_results": {"warnings": ["As has few states at its Fermi level, which its faces, strain or doping can therefore move, and it's calculated without spin–orbit coupling."]}, "run_times": ["structure search with the learned potential PET-MAD and D3 (236 atoms): 571 s on 16 vCPUs (AMD EPYC).", "r²SCAN+rVV10 potentials and edges of a bulk crystal in our DFT code (12 atoms): 7 s on 16 vCPUs (AMD EPYC).", "HSE06 band edges of a bulk crystal in our DFT code (12 atoms): 29 s on 16 vCPUs (Intel Xeon).", "r²SCAN+rVV10 relaxation of a slab in our DFT code, 3 runs (56 to 236 atoms): 142 to 3,004 s each on 16 vCPUs (Intel Xeon).", "r²SCAN+rVV10 single point of a slab in our DFT code, 2 runs (180 to 236 atoms): 590 to 942 s each on 60 vCPUs (Intel Xeon).", "r²SCAN+rVV10 single point of a slab in our DFT code (56 atoms): 187 s on 16 vCPUs (Intel Xeon)."]}